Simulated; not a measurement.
{"formula": "IrNb4S8", "space_group": "P6_3/mmc", "property": "orbital make-up of the electronic states", "method": {"name": "r²SCAN, with Löwdin's projections of the states", "program": "our DFT code", "known_error": "In our tests on 61 crystals, our DFT code and VASP agreed within 0.05 eV on a centre and 1 point on a share nine times in ten, but another choice of orbitals often changes a share by 10 to 60% of itself, and typically moves a centre by 0.1 eV, or by 0.3 for an early metal's d and 0.7 for a metal's p."}, "notes": ["Our DFT code projects the states on free atoms' orbitals, made orthogonal by Löwdin's method, and our own script averages over energy, so counts and shares are approximate.", "A shell's centre is the mean energy of the middle 80% of its filled states, over all its element's atoms, and its marks are the means around their 10% and 90% points. Its count includes its share of the bonds, so a formally empty shell has one too.", "Energies are from the Fermi level, and states are counted down to −12 eV, or −17 for Nb 4d and S 3p. A shell may have gaps between its marks, so its centre is a mean and needn't be a level. Weight in a distant band can pull a mark far out, and the centre too.", "Densities of states are of both spins, and are converged to about 5%, except beside narrow peaks and in dips. Those at the Fermi level are averaged over about 0.1 eV, so beside a steep edge they take in its tail.", "The rest of the states lies in shells that aren't named, such as most elements' outer s, or in no orbital, as between the atoms. Most metals' empty p shells aren't projected on, so their neighbours' counts and shares take in part of that weight.", "These states are calculated without spin–orbit coupling, which would split Ir 5d."], "values": {"filled_shells": {"Ir 5d": {"electrons_per_atom": 7.5, "centre_eV": -3.83, "lower_mark_eV": -6.5, "upper_mark_eV": -1.4}, "Nb 4d": {"electrons_per_atom": 4.2, "centre_eV": -3.35, "lower_mark_eV": null, "upper_mark_eV": -0.6}, "S 3p": {"electrons_per_atom": 4.4, "centre_eV": -4.21, "lower_mark_eV": -6.5, "upper_mark_eV": -2.0}}, "states_at_the_fermi_level_per_eV_per_atom": 0.23, "mean_states_per_eV_per_atom_in_ranges_from_the_fermi_level": {"−1.5 to 0 eV": 0.4, "−0.3 to 0 eV": 0.24, "0 to 0.3 eV": 0.2, "0 to 1.5 eV": 0.26}, "shares_at_the_fermi_level_percent": {"Nb 4d": 55, "S 3p": 25, "Ir 5d": 13, "the rest": 7}, "states_at_the_fermi_level_per_eV_per_atom_of_its_element": {"Ir 5d": 0.4, "Nb 4d": 0.41, "S 3p": 0.095}}, "structure": {"cell": {"a": 6.68, "c": 11.958}, "sites": [["Ir", "2a", 0, 0, 0], ["Nb", "2b", 0, 0, 0.25], ["Nb", "6h", 0.4915, 0.983, 0.25], ["S", "4f", "1/3", "2/3", 0.1148], ["S", "12k", 0.1663, 0.3326, 0.6202]], "relaxed_in": "r²SCAN", "starting_structure": "a guess, made by putting other elements into another crystal's structure, and relaxing or resizing it with learned potentials"}, "ground_state": {"method": "r²SCAN", "program": "our DFT code", "energy_above_hull_meV_per_atom": 0, "magnetic_order": "none"}, "notes_on_the_results": {"notes": ["Part of Nb 4d lies far down, among the s bands, which pull its lower mark down to −9.5 eV, so that isn't given as a value.", "Within 1.5 eV of the Fermi level the density of states, per eV and atom and averaged over about 0.1 eV, is highest (0.65) at −0.75 eV. It stays above half of that from −1.23 to −0.33 eV. Within 1.5 eV of the Fermi level it is lowest (0.11) at the upper end of that range."]}, "run_times": {"this_property": ["Our DFT code, r²SCAN single point with density of states (26 atoms, 108 k-points, 864-point k-mesh for the density of states): 38 s on 16 vCPUs (AMD EPYC)."]}}